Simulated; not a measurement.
{"reaction": "Rh(acac) + CH3OH → RhH(CH3O)(acac)", "what": "Oxidative addition in the gas: the metal inserts into the O–H bond of CH3OH.", "abbreviations": {"acac": "acetylacetonate, C5H7O2"}, "about": "One reaction of two uncharged molecules in the gas. The first is a precursor for atomic layer or chemical vapour deposition, a fragment of one or the product of its earlier exchanges, and the other a co-reactant, etchant, by-product or radical that it may meet. Such reactions run where doses overlap, and are only analogues of those on a surface. The reaction was listed by rule, so the same pair may react faster in another way, and its molecules may never have been made. Each is taken as a monomer, though some, such as BH3 and many of Al's, dimerise. Formulas show which atoms are joined, and no multiple bonds.", "method": {"program": "PySCF 2.15.1, in Gaussian basis sets with density fitting. Elements beyond Kr have scalar-relativistic core potentials, and lighter ones no relativity.", "search": "The learned potential OrbMol-v2 searched each molecule's shapes, conformers and spins. It sought the path from random guesses with the bonds half made, and by drawing the free molecules together, and followed each saddle down on both sides. Isomers of one complex are taken to interconvert freely.", "structures": "The lowest few forms of each molecule and the lowest path's saddles were relaxed in ωB97X-D3(BJ), in def2-TZVP with def2-SVP on C and H. So were that path's intermediates, and the reactants' complex and the deepest one where the potential binds them by over 34 kJ/mol, in one whole spin. That functional also gave the harmonic vibrations (by finite differences), the dipoles, the Mayer bond orders and the Hirshfeld charges, whose free atoms are spherical, spin-restricted Hartree–Fock ones.", "energies": "Single points on those structures in def2-TZVPD, with no counterpoise correction. ωB97M-V is the main method, and each molecule has the spin that is lowest in it. Open shells are unrestricted, and so is a singlet saddle, pair's complex or molecule with a partly filled d shell, where ωB97X-D3(BJ) finds that lower. Those states were tested for stability only in that functional, from which the others start. The d⁰ molecules of Cr, Ru and Os were tested too, unless a doubt says otherwise, but are taken as open shells only where all four functionals prefer that by 8 kJ/mol or more, since exact exchange favours it. Other singlet molecules are restricted and untested. r²SCAN has no exact exchange, and usually puts barriers too low. Spin–orbit coupling is left out, but for the levels of free O, OH and halogen atoms, which are from separate first-order PBE0 runs in our DFT code.", "thermal_terms": "Ideal gases at 1 bar, of rigid rotors with unscaled harmonic vibrations, each in one conformer. The entropy of modes under about 100 cm⁻¹ is damped by Grimme's formula. All the methods share these terms.", "rates": "Transition-state theory from the free reactants over each saddle, with Eckart's tunnelling. That is in series with their meeting, as hard spheres 5 Å across, and with the products' parting, by detailed balance with such a meeting (or for a single product, with its falling apart at kT/h). They're forward rates, in the limit of high pressure, with any complex in a steady state. An error of 10 kJ/mol changes one eightfold at 300 °C. The shared entropies' error can be tenfold too, and isn't in the spread."}, "known_errors": ["Against measurements on small molecules, ωB97M-V missed three of our five marks. Its reaction enthalpies are off by 7 kJ/mol on average (8%) in 27 cases with no transition metal, which passed, and by 20 (24%) in 14 with one, which missed. Its 16 rates of abstraction are off threefold on average, which passed. Its 12 other rates are off twentyfold, and their changes between like cases by 106%, which missed. The worst are its only two of transition metals: Ti(NMe2)4 with NH3 is ten million times too slow, for no known reason, and Fe(CO)4 with H2, which changes spin, 20,000 times too fast. Its 20 activation energies are off by 7 kJ/mol (42%), which missed. In that order CCSD(T), which lacks that Ti case, is off by 6%, 16%, elevenfold, eightfold and 21%. Four more cases have no calculated rate. Nearly all the rates are of silanes and germanes, and none is of Mo, W, Ru, Rh or Ir, nor of an exchange between centres, a silylation, an addition to an oxo or a transfer of O.", "In 47 random cases with a rate, most of them small, a separate search from other random starts gave one over ten times higher in 1 (2%), by 300,000 times, and over ten times lower in 2.", "DFT refines only the potential's lowest saddle for a stage, unless that fails. "], "molecules": {"Rh(acac)": {"spin": "triplet", "other_spins_over_it_kJ_mol": {"singlet, as one determinant that mixes spins (⟨S²⟩ is 0.48 in ωB97M-V), so the pure spin's gap can be twice this": {"ωB97M-V": 2.5, "PW6B95-D3(BJ)": -4.1, "PBE0-D3(BJ)": 1.7, "r²SCAN-D4": -6.0}}, "charges_e": ["Rh +0.36"], "dipole_D": 0.15, "symmetry_number": 2}, "CH3OH": {"spin": "singlet", "reacting_bonds": ["O–H 0.96 Å, order 0.98"], "charges_e": ["O -0.26"], "dipole_D": 1.78, "symmetry_number": 1}, "RhH(CH3O)(acac)": {"spin": "singlet", "reacting_bonds": ["Rh–O 1.98 Å, order 0.69", "Rh–H 1.49 Å, order 0.98"], "charges_e": ["Rh +0.43"], "dipole_D": 3.14, "symmetry_number": 1}}, "the_parted_bond_in_the_product": "O–H 2.61 Å, order 0.00", "reaction_enthalpy_at_298_K_kJ_mol": {"ωB97M-V": -89.6, "PW6B95-D3(BJ)": -99.7, "PBE0-D3(BJ)": -103.3, "r²SCAN-D4": -159.0, "range": "69.4 kJ/mol, 61% of their mean size", "signs": "agree"}, "of_which_zero_point_kJ_mol": -3.4, "reaction_entropy_at_298_K_J_mol_K": -190.1, "ωB97M-V_reaction_free_energy_at_1_bar_kJ_mol": {"100 °C": -18.5, "200 °C": 0.6, "300 °C": 19.4, "400 °C": 38.1}, "paths": [{"whole_spin": "singlet", "tries": 176, "path": "The lowest found. A lower one may exist.", "stages": [{"saddle_between": "the reactants' complex and the product, by descents on the potential, whose saddle is like this one", "imaginary_mode_cm-1": "1250i", "enthalpy_over_the_free_reactants_at_298_K_kJ_mol": {"ωB97M-V": -4.3, "PW6B95-D3(BJ)": -18.4, "PBE0-D3(BJ)": -21.6, "r²SCAN-D4": -73.6, "range": "69.3 kJ/mol, 235% of their mean size", "signs": "agree"}, "of_which_zero_point_kJ_mol": -6.1, "entropy_at_298_K_J_mol_K": -188.2, "parting": ["O–H 1.37 Å, order 0.35"], "forming": ["Rh–O 2.04 Å, order 0.48", "Rh–H 1.57 Å, order 0.65"], "other_bonds_between_the_two": ["Rh–C 2.32 Å, order 0.23", "Rh–H 1.86 Å, order 0.22"], "charge_on_the_first_reactants_atoms_e": 0.04, "structure_Å": "Rh 0.00 0.00 0.00; C 0.69 -2.64 3.31; H 0.08 -2.96 4.16; H 1.00 -3.52 2.73; H 1.61 -2.16 3.69; C -0.03 -1.67 2.41; O 0.65 -1.26 1.41; C -1.35 -1.30 2.70; H -1.82 -1.74 3.58; C -2.12 -0.40 1.95; C -3.53 -0.08 2.38; H -3.62 1.01 2.56; H -4.23 -0.33 1.57; H -3.82 -0.62 3.29; O -1.75 0.22 0.90; C 1.13 0.78 -1.87; H 1.35 0.23 -2.79; H 1.53 0.03 -1.05; H 1.79 1.67 -1.78; O -0.21 1.11 -1.70; H -0.71 -0.14 -1.40"}]}, {"whole_spin": "triplet", "tries": 176, "path": "The lowest found. A lower one may exist.", "stages": [{"saddle_between": "the reactants' complex and the product, by descents on the potential, whose saddle is like this one", "imaginary_mode_cm-1": "1275i", "enthalpy_over_the_free_reactants_at_298_K_kJ_mol": {"ωB97M-V": 54.9, "PW6B95-D3(BJ)": 46.7, "PBE0-D3(BJ)": 37.1, "r²SCAN-D4": -14.7, "range": "69.6 kJ/mol, 181% of their mean size", "signs": "differ"}, "of_which_zero_point_kJ_mol": -10.1, "entropy_at_298_K_J_mol_K": -154.5, "parting": ["O–H 1.46 Å, order 0.30"], "forming": ["Rh–O 1.97 Å, order 0.64", "Rh–H 1.58 Å, order 0.70"], "charge_on_the_first_reactants_atoms_e": 0.11, "spin_on_them": 1.81, "structure_Å": "Rh 0.00 0.00 0.00; C 2.13 -0.35 -3.90; H 2.66 -1.30 -3.72; H 1.76 -0.34 -4.94; H 2.85 0.46 -3.75; C 1.02 -0.22 -2.88; O 1.39 -0.18 -1.68; C -0.32 -0.14 -3.35; H -0.46 -0.17 -4.43; C -1.48 -0.06 -2.57; C -2.83 -0.01 -3.25; H -3.34 0.91 -2.95; H -2.75 -0.04 -4.35; H -3.44 -0.85 -2.90; O -1.55 -0.02 -1.29; C 2.61 0.75 1.12; H 2.69 1.84 1.05; H 3.27 0.40 1.94; H 2.95 0.30 0.17; O 1.28 0.35 1.45; H 0.26 1.25 0.93"}], "lowest_complexes_found": [{"what": "the reactants' complex", "enthalpy_over_the_free_reactants_at_298_K_kJ_mol": {"ωB97M-V": -70.0, "PW6B95-D3(BJ)": -66.0, "PBE0-D3(BJ)": -66.5, "r²SCAN-D4": -79.3, "range": "13.3 kJ/mol, 19% of their mean size", "signs": "agree"}, "entropy_at_298_K_J_mol_K": -145.0, "parting": ["O–H 0.97 Å, order 0.94"], "forming": ["Rh–O 2.28 Å, order 0.26", "Rh–H 2.51 Å, order 0.00"], "charge_on_the_first_reactants_atoms_e": -0.13, "spin_on_them": 1.98}]}], "rates": {"whole_spin": "singlet", "°C": [100, 200, 300, 400], "log10_rate_constant_cm3_per_molecule_and_s": {"ωB97M-V": [-15.7, -15.6, -15.5, -15.5], "PW6B95-D3(BJ)": [-13.7, -14.0, -14.3, -14.4], "PBE0-D3(BJ)": [-13.2, -13.7, -14.0, -14.1], "r²SCAN-D4": [-9.4, -9.3, -9.6, -10.1], "range": [6.3, 6.3, 5.9, 5.4]}, "ωB97M-V_log10_chance_per_collision": [-6.3, -6.3, -6.3, -6.2], "ωB97M-V_limited_at_300_°C_by": "a saddle", "ωB97M-V_tunnelling_factor_at_the_highest_saddle": [1.0, 1.0, 1.0, 1.0]}, "doubts": ["A single product has to lose its energy in collisions, so at a reactor's low pressure the rate can be far lower, or the product may fall apart in another way.", "Some of these results are doubtful; see the notes after them."], "notes_on_the_results": {"doubts": ["Rh(acac) is lower as a singlet in PW6B95-D3(BJ) (4 kJ/mol) and r²SCAN-D4 (6 kJ/mol), but every method's values are for the triplet.", "The rate is the singlet path's, which the reactants in their lowest spins can reach only by a change of spin. That crossing wasn't calculated, and can make it far slower.", "The triplet path, which the reactants enter with no crossing, gives a log10 rate constant of -19.1 at 300 °C in ωB97M-V, which is what would remain if they never crossed on the way in."]}, "run_times": ["search over shapes, conformers and spins, with the learned potential OrbMol-v2, 3 runs (6 to 21 atoms): 12 to 162 s each on 4 vCPUs (AMD EPYC, Intel Xeon).", "ωB97X-D3(BJ) relaxations and vibrations, and single points in four functionals, in PySCF, 2 runs (15 to 21 atoms): 2,084 to 3,962 s each on 8 vCPUs (AMD EPYC).", "ωB97X-D3(BJ) relaxations and vibrations, and single points in four functionals, in PySCF (6 atoms): 31 s on 4 vCPUs (AMD EPYC).", "search for a reaction's path, with the learned potential OrbMol-v2, 4 runs (21 atoms): 375 to 681 s each on 16 vCPUs (AMD EPYC, Intel Xeon).", "ωB97X-D3(BJ) saddle search and vibrations, and single points in four functionals, in PySCF, 2 runs (21 atoms): 1,774 to 4,557 s each on 8 vCPUs (AMD EPYC, Intel Xeon).", "ωB97X-D3(BJ) relaxation of a complex, its vibrations, and single points in four functionals, in PySCF (21 atoms): 6,204 s on 8 vCPUs (AMD EPYC)."]}